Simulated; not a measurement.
{"series": "Pairs of a vacancy of O with a defect on a site of O in α-Al2O3, at the charge 0", "what_changes": "the partner", "about": "These values are gathered from the members' own records, and the series may have further members that aren't given here. A pair of members is compared in the methods that have both. The methods disagree on it if two put it in opposite orders, each by more than any stated margin, and it's otherwise too close to tell if one is within that margin. Signs are counted likewise. A percentage is null where the mean size is within the margin. Agreement between methods doesn't show that they're right.", "quantities": [{"quantity": "the relaxation volume, in Å³", "methods_and_checks": ["Plane-wave PAW DFT, from supercells' stresses, with each method on its own lattice. Against measurements, and as a share of their mean size, HSE06 missed the volumes of 12 dopants in Si, Ge, GaAs and diamond by 20% on average, the pressure shifts of 16 levels in Si, Ge, GaAs and InP by 19%, and the traceless dipoles of 6 defects in Si and diamond by 26%, with every clear sign right. Most of those levels' shifts are largely the band's own. No other host was checked, and so no oxide or nitride."], "members": [{"member": "C on a site of O", "HSE06": 8.2, "DD-r²SCAN": 8.0, "r²SCAN": 8.1}, {"member": "Cl on a site of O", "HSE06": 13.9, "DD-r²SCAN": 13.6, "r²SCAN": 13.9}, {"member": "N on a site of O", "HSE06": 2.6, "DD-r²SCAN": 2.6, "r²SCAN": 2.6}, {"member": "a vacancy of O", "HSE06": -2.0, "DD-r²SCAN": -2.0, "r²SCAN": -2.0}]}]}